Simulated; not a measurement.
{"material": "Pa-3 PdSb₂(111) on R-3m RbLuSe₂(10-14)", "family": "metals on semiconductors and insulators", "design": {"substrate": "RbLuSe2", "film": "PdSb2", "fit": 1}, "method": "One abrupt interface between two stoichiometric slabs in vacuum, at 0 K, with the film strained to the substrate. Indices are on the axes of each space group's standard setting. Each crystal was relaxed beforehand in r²SCAN+rVV10 in VASP. The learned potential PET-MAD ranked its faces and endings, and with D3 chose the arrangement, and but for magnetic metals and some other magnets set the film's thinning and inner displacements and each slab's far face, which DFT holds as they are. r²SCAN+rVV10 in our DFT code (PAW, 480 eV, dipole correction) relaxed up to 6 Å on each side of the interface, and the same atoms of each slab alone, for up to three pairs of endings. The values are those of the pair with the highest work of separation less the cost of its two cuts, which is the potential's less what the bare slabs gain in DFT. That pair's bare film is then compared, by its shape, with a table, made once beforehand, of the substrates that this library's calculations relaxed for the same cut of its face. Here the most like of them lies clearly above the lowest in a cell that tiles this one, of those with no more paired anions. So the film is also started from that lowest slab, strained to fit, and relaxed and run in the same way as the search's. It ends 0.64 J/m² lower, so the work of separation, the film's bare levels and the dipole are that film's. Band edges are those of the unstrained bulk crystals in HSE06, plus any spin–orbit shift, lined up by the atoms' potentials in each slab's middle, and followed to the interface along any field there. The spin–orbit shifts of RbLuSe₂ are from r²SCAN in VASP.", "check_against_measurements": {"summary": "The barriers were compared with published measurements on 249 pairs, whatever face was measured and with a pair's two barriers related by its measured gap, and were 0.45 eV off for electrons and 0.53 for holes (root mean square), with the largest misses on wide gaps. Their differences between two substrates under one metal beat predicting none, though for electrons only narrowly without the gaps of over 5 eV, but those between two metals on one substrate didn't: they were 0.44 eV off against 0.38, though 70% of those measured at 0.2 eV or more had the right sign. The works were compared with those of 62 pairs, mostly from liquid drops on ceramics or glass and then raised by 28% (the median by which the solid metals' calculated surface energies exceed their liquids' measured surface tensions), and were 0.76 J/m² too high on average, most of all on nitrides, SiC and diamond, and their differences were worse than predicting none (1.04 against 0.54 J/m²). The dipole is unchecked. Where two metals' barriers were calculated to differ by 0.65 eV or more, the measured difference was typically a third of that, so a ranking of metals is the calculation's, and may not hold in real contacts. The 25 electron barriers that were calculated at 0.6 eV or less, with 1.5 eV or more for holes, were 0.5 eV too low on average. About a fifth of the library was added after this comparison: most of its magnets, ordered alloys and semimetals, every crystal of over 24 atoms, and those with Pr, Nd or a noble gas. Eleven electron barriers with those metals, seven of them Cr's, were then 0.77 eV off, or 0.43 without Cr on BN, which was 2.2 eV too low. Three more were stopped unfinished.", "properties": {"electron barrier": {"bar": "missed, with an error in a change of substrate of 0.63 eV, against a bar of 0.40 and 1.31 for predicting no change", "least_change_taken_as_resolved": "0.65 eV"}, "hole barrier": {"bar": "missed, with an error in a change of substrate of 0.80 eV, against a bar of 0.40 and 1.71 for predicting no change", "least_change_taken_as_resolved": "0.8 eV"}}, "failed": {"a barrier's change between two metals on one substrate": "an error of 0.44 eV, against a bar of 0.40 and 0.38 for predicting no change", "work of separation": "an error in a change of 1.04 J/m², against a bar of 0.45 and 0.54 for predicting no change"}}, "known_limit": "Against measurements of liquid metals on crystals with a gap, this method's works of separation did worse than predicting no change. They are those of ideal, clean faces, and can be many times the measured ones, above all on diamond, SiC and nitrides. Where our DFT code holds a lanthanide's 4f shell in the core, it uses pslibrary's PAW files with an added f projector. That projector was set by agreement with VASP, so a repeat in VASP isn't wholly independent. Our DFT code often warns that a k-mesh, which is shifted off Γ, lacks the crystal's symmetry. For 107 bulk crystals with that warning, the HSE06 gaps were within 0.1 eV of VASP's. Its effect on the slabs is untested.", "warnings": ["The 4f electrons of Lu are held in the core, as for a trivalent atom, by pslibrary's PAW files with an added f projector that was set by agreement with VASP.", "Nothing tests how far the two crystals would react in time, or whether this interface could be grown. Other faces, endings or oxygen contents can give very different values."], "caution": "Some of these results are doubtful; see the notes after them.", "substrate": {"formula": "RbLuSe2", "space_group": "R-3m", "lattice_lengths_A": [4.111, 4.111, 23.668], "face": "(10-14)", "cells_in_the_ending": 1, "outer_planes_before_relaxing": "RbLuSe, Se at 0.5 Å", "on_the_relaxed_bare_face": "each element's outermost atom lies at a depth of 0.0 Å for Rb, 0.0 Å for Se and 0.6 Å for Lu", "hse06_gap_eV": 2.65, "r2scan_rvv10_gap_without_spin_orbit_coupling_eV": 2.34, "spin_orbit_coupling_included": true, "bare_ionisation_energy_eV": 4.75, "bare_electron_affinity_eV": 2.1}, "film": {"formula": "PdSb2", "space_group": "Pa-3", "lattice_lengths_A": [6.495, 6.495, 6.495], "face": "(111)", "cells_in_the_ending": 1, "outer_planes_before_relaxing": "Pd₄, Sb at 0.5 Å, Sb₃ at 1.4 Å, Sb₃ at 2.3 Å", "on_the_relaxed_bare_face": "each element's outermost atom lies at a depth of 0.0 Å for Sb and 1.1 Å for Pd", "note": "The lattice lengths are the unstrained crystal's, and the bare levels the strained film's.", "bare_work_function_eV": 4.63}, "fit": "2 cells of PdSb₂(111) on 4 of RbLuSe₂(10-14), with [10-1] along [20-2-1], in 151.4 Å² and 192 atoms; the film is strained by +3.4% and +0.2% in the plane and −1.8% along its normal", "values": {"electron_barrier_eV": null, "hole_barrier_eV": null, "work_of_separation_J_per_m2": null, "shortest_distance_across_A": 2.48, "interface_dipole_eV": null}, "standard_errors": {}, "definitions": {"electron_barrier_eV": "The substrate's conduction edge less the Fermi level.", "hole_barrier_eV": "The Fermi level less the substrate's valence edge.", "work_of_separation_J_per_m2": "The energy to part the interface into two relaxed slabs, with the film still strained.", "shortest_distance_across_A": "The shortest distance between an atom of the substrate and one of the film.", "interface_dipole_eV": "How far joining raises the film's levels against the substrate's, from where a common vacuum level puts them."}, "search": ["RbLuSe₂ ends, before relaxing and in one cell of its face, in RbLuSe, Se at 0.5 Å", "PdSb₂ ends, before relaxing and in one cell of its face, in Pd₄, Sb at 0.5 Å, Sb₃ at 1.4 Å, Sb₃ at 2.3 Å"], "other_endings": ["with PdSb₂ ending in Sb, Pd₄ at 0.5 Å, Sb at 0.9 Å, Sb₃ at 1.9 Å, the search's own cells rank 0.03 J/m² behind in the same DFT, and that pair was taken no further", "with PdSb₂ ending in Sb₃, Sb₃ at 0.9 Å, Sb at 1.9 Å, Pd₄ at 2.3 Å, the search's own cells rank 0.53 J/m² behind in the same DFT, and that pair was taken no further"], "bonding": "shortest distance across 2.48 Å (Pd–Se, the film's atom first); contacts within 1.17 times their covalent radii and 0.7 Å of both atoms' shortest: Pd–Se 5.9 per nm² at 2.48–2.98 Å, Pd–Lu 1.3 per nm² at 3.05–3.33 Å, Sb–Lu 2.0 per nm² at 3.16–3.50 Å, Sb–Rb 2.6 per nm² at 3.41–3.84 Å, Pd–Rb 2.0 per nm² at 3.42–3.45 Å", "structure": {"cell_A": [[0.0, 9.207, 0.0], [-16.444, 0.0, 0.0], [0.0, 0.0, 46.08]], "symbols": "Se Rb Lu Se Se Rb Lu Se Se Rb Lu Se Se Rb Lu Se Se Rb Lu Se Se Rb Lu Se Se Rb Lu Se Se Rb Lu Se Se Rb Lu Se Se Rb Lu Se Se Rb Lu Se Se Rb Lu Se Se Rb Lu Se Se Rb Lu Se Se Rb Lu Se Se Rb Lu Se Se Rb Lu Se Se Rb Lu Se Se Rb Lu Se Se Rb Lu Se Se Rb Lu Se Se Rb Lu Se Se Rb Lu Se Se Rb Lu Se Sb Sb Sb Sb Sb Sb Sb Sb Pd Pd Pd Pd Sb Sb Sb Sb Sb Sb Sb Sb Pd Pd Pd Pd Sb Sb Sb Sb Sb Sb Sb Sb Pd Pd Pd Pd Sb Sb Sb Sb Sb Sb Sb Sb Pd Pd Pd Pd Sb Sb Sb Sb Sb Sb Sb Sb Pd Pd Pd Pd Sb Sb Sb Sb Sb Sb Sb Sb Pd Pd Pd Pd Sb Sb Sb Sb Sb Sb Sb Sb Pd Pd Pd Pd Sb Sb Sb Sb Sb Sb Sb Sb Pd Pd Pd Pd", "substrate_atoms": 96, "positions_from_the_learned_potential_A": [[-8.22, 2.72, 6.98], [-10.27, 9.16, 6.97], [-10.28, 4.48, 7.5], [-8.22, 6.46, 7.46], [-10.28, 4.55, 10.19], [-8.22, 1.83, 10.25], [-8.22, 6.52, 10.28], [-10.28, 8.41, 10.5], [-8.22, 6.39, 13.13], [-10.28, 3.7, 13.36], [-10.28, 8.3, 13.36], [-8.22, 1.02, 13.59], [-10.28, 8.22, 16.18], [-8.22, 5.54, 16.41], [-8.22, 0.93, 16.41], [-10.28, 2.85, 16.64], [-8.22, 0.81, 19.27], [-10.23, 7.35, 19.39], [-10.25, 2.74, 19.47], [-8.22, 4.63, 19.7], [-10.29, 2.7, 22.32], [-12.32, 0.01, 22.44], [-12.34, 4.66, 22.42], [-10.26, 6.61, 22.55], [-4.11, 2.72, 6.98], [-6.16, 9.16, 6.97], [-6.17, 4.48, 7.5], [-4.11, 6.46, 7.46], [-6.17, 4.55, 10.19], [-4.11, 1.83, 10.25], [-4.11, 6.52, 10.28], [-6.17, 8.41, 10.5], [-4.11, 6.39, 13.13], [-6.17, 3.7, 13.36], [-6.17, 8.3, 13.36], [-4.11, 1.02, 13.59], [-6.17, 8.22, 16.18], [-4.11, 5.54, 16.41], [-4.11, 0.93, 16.41], [-6.17, 2.85, 16.64], [-4.1, 0.81, 19.21], [-6.21, 7.35, 19.29], [-6.18, 2.72, 19.5], [-4.12, 4.66, 19.72], [-6.19, 2.62, 22.4], [-8.24, 0.05, 23.0], [-8.23, 4.67, 22.57], [-6.21, 6.53, 22.33], [-16.44, 2.72, 6.98], [-2.05, 9.16, 6.97], [-2.06, 4.48, 7.5], [-16.44, 6.46, 7.46], [-2.05, 4.55, 10.19], [-16.44, 1.83, 10.25], [-0.0, 6.52, 10.28], [-2.06, 8.41, 10.5], [-0.0, 6.39, 13.13], [-2.06, 3.7, 13.36], [-2.06, 8.3, 13.36], [-0.0, 1.02, 13.59], [-2.06, 8.22, 16.18], [-0.0, 5.54, 16.41], [-0.0, 0.93, 16.41], [-2.06, 2.85, 16.64], [-0.01, 0.81, 19.23], [-2.05, 7.32, 19.61], [-2.08, 2.76, 19.46], [-16.44, 4.66, 19.7], [-2.05, 2.66, 22.25], [-4.15, 9.02, 22.36], [-4.23, 4.58, 22.57], [-2.03, 6.27, 23.2], [-12.33, 2.72, 6.98], [-14.38, 9.16, 6.97], [-14.39, 4.48, 7.5], [-12.33, 6.46, 7.46], [-14.39, 4.55, 10.19], [-12.33, 1.83, 10.25], [-12.33, 6.52, 10.28], [-14.39, 8.41, 10.5], [-12.33, 6.39, 13.13], [-14.39, 3.7, 13.36], [-14.39, 8.3, 13.36], [-12.33, 1.02, 13.59], [-14.39, 8.22, 16.18], [-12.33, 5.54, 16.41], [-12.33, 0.93, 16.41], [-14.39, 2.85, 16.64], [-12.32, 0.81, 19.22], [-14.37, 7.35, 19.34], [-14.38, 2.71, 19.47], [-12.33, 4.65, 19.63], [-14.36, 2.63, 22.34], [-0.01, 9.2, 22.5], [-16.38, 4.55, 22.49], [-14.44, 6.53, 22.43], [-11.71, 5.89, 39.11], [-11.73, 3.1, 38.05], [-5.93, 2.67, 38.05], [-9.28, 7.23, 38.05], [-12.44, 0.14, 37.01], [-8.29, 4.72, 37.02], [-14.44, 3.53, 37.09], [-11.76, 5.85, 36.24], [-6.26, 5.88, 35.63], [-6.22, 1.26, 35.75], [-10.36, 8.15, 35.74], [-10.37, 3.56, 35.74], [-8.95, 1.25, 35.35], [-8.34, 7.02, 34.38], [-12.39, 2.42, 34.37], [-6.23, 3.54, 34.34], [-9.67, 4.7, 33.4], [-13.79, 4.71, 33.4], [-11.74, 8.17, 33.43], [-9.0, 1.25, 32.48], [-11.72, 5.86, 32.06], [-11.72, 1.26, 32.06], [-7.61, 3.56, 32.05], [-7.61, 8.16, 32.06], [-6.21, 5.86, 31.64], [-13.78, 7.01, 30.71], [-9.66, 7.01, 30.72], [-11.71, 3.55, 30.67], [-6.92, 0.1, 29.73], [-11.04, 0.1, 29.72], [-9.0, 3.57, 29.75], [-6.26, 5.88, 28.79], [-8.98, 1.24, 28.38], [-8.94, 5.88, 28.34], [-13.09, 3.51, 28.41], [-13.09, 8.14, 28.38], [-11.67, 5.83, 28.15], [-11.05, 2.31, 26.99], [-6.93, 2.39, 27.04], [-8.91, 8.19, 26.89], [-12.43, 9.2, 26.01], [-8.24, 4.69, 25.94], [-14.5, 3.6, 26.13], [-11.78, 5.48, 25.37], [-14.37, 1.37, 24.8], [-5.81, 1.46, 24.84], [-10.55, 7.72, 24.89], [-10.28, 3.48, 24.74], [-3.49, 1.29, 39.11], [-3.51, 7.7, 38.05], [-14.15, 7.28, 38.05], [-1.06, 2.63, 38.05], [-4.22, 4.74, 37.01], [-0.06, 0.12, 37.02], [-6.21, 8.13, 37.09], [-3.53, 1.25, 36.24], [-14.48, 1.27, 35.63], [-14.45, 5.86, 35.75], [-2.14, 3.55, 35.74], [-2.15, 8.16, 35.74], [-0.73, 5.86, 35.35], [-0.11, 2.42, 34.38], [-4.17, 7.03, 34.37], [-14.45, 8.14, 34.34], [-1.44, 0.09, 33.4], [-5.57, 0.1, 33.4], [-3.52, 3.56, 33.43], [-0.78, 5.86, 32.48], [-3.5, 1.25, 32.06], [-3.5, 5.86, 32.06], [-15.83, 8.16, 32.05], [-15.83, 3.55, 32.06], [-14.44, 1.26, 31.64], [-5.56, 2.41, 30.71], [-1.44, 2.41, 30.72], [-3.49, 8.15, 30.67], [-15.15, 4.7, 29.73], [-2.82, 4.7, 29.72], [-0.77, 8.17, 29.75], [-14.46, 1.23, 28.81], [-0.77, 5.86, 28.39], [-0.7, 1.3, 28.39], [-4.87, 8.18, 28.38], [-4.89, 3.57, 28.39], [-3.43, 1.3, 28.09], [-2.87, 6.95, 27.07], [-15.15, 6.97, 27.02], [-0.81, 3.61, 26.9], [-4.34, 4.7, 26.0], [-16.35, 0.19, 26.07], [-6.11, 8.3, 25.99], [-3.22, 1.24, 25.31], [-6.26, 5.92, 24.73], [-14.33, 5.79, 24.79], [-2.28, 3.63, 24.65], [-1.95, 8.18, 24.95]], "relaxed_positions_A": [[-8.22, 2.72, 6.98], [-10.27, 9.16, 6.97], [-10.28, 4.48, 7.5], [-8.22, 6.46, 7.46], [-10.28, 4.55, 10.19], [-8.22, 1.83, 10.25], [-8.22, 6.52, 10.28], [-10.28, 8.41, 10.5], [-8.22, 6.39, 13.13], [-10.28, 3.7, 13.36], [-10.28, 8.3, 13.36], [-8.22, 1.02, 13.59], [-10.28, 8.22, 16.18], [-8.22, 5.54, 16.41], [-8.22, 0.93, 16.41], [-10.28, 2.85, 16.64], [-8.22, 0.83, 19.25], [-10.24, 7.36, 19.42], [-10.25, 2.73, 19.45], [-8.22, 4.62, 19.69], [-10.28, 2.7, 22.3], [-12.32, -0.01, 22.44], [-12.34, 4.63, 22.36], [-10.25, 6.56, 22.6], [-4.11, 2.72, 6.98], [-6.16, 9.16, 6.97], [-6.17, 4.48, 7.5], [-4.11, 6.46, 7.46], [-6.17, 4.55, 10.19], [-4.11, 1.83, 10.25], [-4.11, 6.52, 10.28], [-6.17, 8.41, 10.5], [-4.11, 6.39, 13.13], [-6.17, 3.7, 13.36], [-6.17, 8.3, 13.36], [-4.11, 1.02, 13.59], [-6.17, 8.22, 16.18], [-4.11, 5.54, 16.41], [-4.11, 0.93, 16.41], [-6.17, 2.85, 16.64], [-4.11, 0.83, 19.2], [-6.21, 7.35, 19.3], [-6.17, 2.72, 19.48], [-4.12, 4.65, 19.7], [-6.19, 2.63, 22.39], [-8.24, 0.04, 22.97], [-8.21, 4.64, 22.49], [-6.2, 6.5, 22.32], [-16.44, 2.72, 6.98], [-2.05, 9.16, 6.97], [-2.06, 4.48, 7.5], [-16.44, 6.46, 7.46], [-2.05, 4.55, 10.19], [-16.44, 1.83, 10.25], [-0.0, 6.52, 10.28], [-2.06, 8.41, 10.5], [0.0, 6.39, 13.13], [-2.06, 3.7, 13.36], [-2.06, 8.3, 13.36], [0.0, 1.02, 13.59], [-2.06, 8.22, 16.18], [0.0, 5.54, 16.41], [0.0, 0.93, 16.41], [-2.06, 2.85, 16.64], [-0.01, 0.83, 19.21], [-2.05, 7.34, 19.6], [-2.07, 2.75, 19.44], [-16.44, 4.65, 19.69], [-2.06, 2.67, 22.22], [-4.17, 9.03, 22.35], [-4.21, 4.57, 22.51], [-2.02, 6.23, 23.23], [-12.33, 2.72, 6.98], [-14.38, 9.16, 6.97], [-14.39, 4.48, 7.5], [-12.33, 6.46, 7.46], [-14.39, 4.55, 10.19], [-12.33, 1.83, 10.25], [-12.33, 6.52, 10.28], [-14.39, 8.41, 10.5], [-12.33, 6.39, 13.13], [-14.39, 3.7, 13.36], [-14.39, 8.3, 13.36], [-12.33, 1.02, 13.59], [-14.39, 8.22, 16.18], [-12.33, 5.54, 16.41], [-12.33, 0.93, 16.41], [-14.39, 2.85, 16.64], [-12.32, 0.83, 19.2], [-14.37, 7.35, 19.35], [-14.39, 2.71, 19.45], [-12.32, 4.64, 19.62], [-14.35, 2.63, 22.3], [-0.01, 9.18, 22.47], [-16.4, 4.51, 22.46], [-14.44, 6.46, 22.45], [-11.72, 5.91, 39.15], [-11.74, 3.11, 38.09], [-5.94, 2.69, 38.09], [-9.29, 7.25, 38.09], [-12.45, 0.16, 37.05], [-8.3, 4.74, 37.06], [-14.45, 3.55, 37.14], [-11.76, 5.87, 36.28], [-6.27, 5.89, 35.67], [-6.23, 1.28, 35.79], [-10.37, 8.17, 35.78], [-10.38, 3.57, 35.78], [-8.96, 1.27, 35.39], [-8.34, 7.04, 34.42], [-12.4, 2.44, 34.41], [-6.24, 3.55, 34.38], [-9.68, 4.71, 33.44], [-13.8, 4.73, 33.44], [-11.75, 8.19, 33.47], [-9.01, 1.27, 32.52], [-11.73, 5.87, 32.1], [-11.73, 1.28, 32.1], [-7.62, 3.58, 32.1], [-7.62, 8.18, 32.1], [-6.22, 5.88, 31.68], [-13.79, 7.03, 30.75], [-9.67, 7.03, 30.76], [-11.72, 3.57, 30.71], [-6.93, 0.12, 29.77], [-11.05, 0.11, 29.76], [-9.0, 3.59, 29.79], [-6.25, 5.89, 28.84], [-8.99, 1.26, 28.41], [-8.93, 5.89, 28.38], [-13.1, 3.55, 28.44], [-13.1, 8.15, 28.42], [-11.65, 5.87, 28.12], [-11.07, 2.31, 27.02], [-6.97, 2.46, 27.05], [-8.88, 8.2, 26.93], [-12.46, 9.19, 26.02], [-8.23, 4.77, 25.93], [-14.49, 3.62, 26.17], [-11.81, 5.44, 25.37], [-14.38, 1.4, 24.82], [-5.82, 1.52, 24.88], [-10.54, 7.69, 24.94], [-10.26, 3.45, 24.77], [-3.5, 1.31, 39.15], [-3.52, 7.72, 38.09], [-14.16, 7.29, 38.09], [-1.07, 2.65, 38.09], [-4.23, 4.76, 37.05], [-0.07, 0.13, 37.06], [-6.22, 8.15, 37.14], [-3.54, 1.27, 36.28], [-14.49, 1.29, 35.67], [-14.45, 5.88, 35.79], [-2.15, 3.57, 35.78], [-2.16, 8.18, 35.78], [-0.74, 5.87, 35.39], [-0.12, 2.44, 34.42], [-4.18, 7.04, 34.41], [-14.46, 8.16, 34.38], [-1.45, 0.11, 33.44], [-5.58, 0.12, 33.44], [-3.53, 3.58, 33.47], [-0.79, 5.87, 32.52], [-3.51, 1.27, 32.1], [-3.51, 5.88, 32.1], [-15.84, 8.18, 32.1], [-15.84, 3.57, 32.1], [-14.44, 1.28, 31.68], [-5.57, 2.43, 30.75], [-1.45, 2.42, 30.76], [-3.49, 8.17, 30.71], [-15.16, 4.72, 29.77], [-2.83, 4.72, 29.76], [-0.78, 8.19, 29.79], [-14.47, 1.24, 28.86], [-0.79, 5.87, 28.41], [-0.71, 1.3, 28.43], [-4.87, 8.2, 28.42], [-4.89, 3.58, 28.42], [-3.43, 1.31, 28.07], [-2.89, 6.94, 27.07], [-15.18, 7.04, 27.06], [-0.8, 3.6, 26.92], [-4.38, 4.66, 26.0], [-16.39, 0.24, 26.07], [-6.08, 8.37, 26.02], [-3.2, 1.26, 25.29], [-6.23, 5.99, 24.76], [-14.35, 5.85, 24.86], [-2.28, 3.64, 24.68], [-1.96, 8.17, 24.96]], "largest_force_eV_per_A": 0.021}, "notes_on_the_results": {"warnings": ["Alone, the slab of PdSb₂ has rearranged, moving an atom of Pd by 3.3 Å. Its bare levels are that slab's, and the work is measured against it.", "The joined cell is the search's own, and wasn't started again from the lower bare film, so it may not be the lowest. A lower one would have a higher work, and could have another line-up and dipole.", "The comparison with measurements had each search's own bare slabs and joined cell, so it doesn't test a work that is found this way."], "why_null": "Values of electron_barrier_eV, hole_barrier_eV, work_of_separation_J_per_m2 and interface_dipole_eV that aren't known to be sound are left out."}, "run_times": ["structure search with the learned potential PET-MAD and D3 (192 atoms): 362 s on 16 vCPUs (AMD EPYC).", "r²SCAN+rVV10 potentials and edges of a bulk crystal in our DFT code (4 atoms): 6 s on 16 vCPUs (AMD EPYC).", "HSE06 band edges of a bulk crystal in our DFT code (4 atoms): 39 s on 16 vCPUs (AMD EPYC).", "r²SCAN+rVV10 relaxation of a slab in our DFT code, 3 runs (192 atoms): 2,841 to 4,574 s each on 60 vCPUs (Intel Xeon).", "r²SCAN+rVV10 single point of a slab in our DFT code, 3 runs (192 atoms): 1,039 to 1,948 s each on 60 vCPUs (AMD EPYC, Intel Xeon).", "r²SCAN+rVV10 relaxation of a slab in our DFT code (96 atoms): 1,051 s on 16 vCPUs (AMD EPYC).", "r²SCAN+rVV10 single point of a slab in our DFT code (96 atoms): 1,063 s on 16 vCPUs (AMD EPYC).", "r²SCAN+rVV10 relaxation of a slab in our DFT code, 3 runs (96 atoms): 139 to 348 s each on 16 vCPUs (AMD EPYC).", "r²SCAN+rVV10 single point of a slab in our DFT code, 3 runs (96 atoms): 135 to 164 s each on 16 vCPUs (AMD EPYC).", "r²SCAN+rVV10 relaxation of the film that starts from the table's slab in our DFT code (96 atoms): 373 s on 16 vCPUs (Intel Xeon).", "r²SCAN+rVV10 single point of the film that starts from the table's slab in our DFT code (96 atoms): 399 s on 16 vCPUs (Intel Xeon).", "HSE06 band edges of RbLuSe₂, at listed points and over the zone, in our DFT code (4 atoms): 15 s on 16 vCPUs (Intel Xeon)."]}